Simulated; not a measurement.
{"formula": "Ba3InRh2O9", "space_group": "P6_3/mmc", "property": "Bader charges", "method": {"name": "r²SCAN, with Bader's analysis of the density", "program": "our DFT code", "known_error": "In our tests on over 100 crystals, our DFT code's and VASP's mean charges of an element differed by 0.01 e in the median, and by about 0.3 e at most, in perchlorates, where our DFT code's match a calculation with all the electrons."}, "notes": ["Sites are numbered by element in the order of the structure's list, and are given only where an element's atoms differ by 0.05 e or more.", "A Bader charge is not an oxidation state: in a salt it's usually smaller, and in an alloy it also counts how the atoms share the space.", "Our own script averages the atoms' charges, and gives any maximum of the density on a bond between two like atoms of a non-metal or metalloid to those atoms.", "The remaining notes are on the crystal's structure and ground state.", "r²SCAN can choose the wrong magnetic order, or give one to a crystal that really has none."], "caution": "The crystal's structure or ground state is in some doubt; see the notes after the results.", "structure": {"cell": {"a": 5.82, "c": 14.424}, "sites": [["Ba", "2b", 0, 0, 0.25], ["Ba", "4f", "1/3", "2/3", 0.0871], ["In", "2a", 0, 0, 0], ["Rh", "4f", "1/3", "2/3", 0.6604], ["O", "6h", 0.5156, 0.0312, 0.25], ["O", "12k", 0.1723, 0.3446, 0.5847]], "relaxed_in": "r²SCAN", "starting_structure": "a guess, made by putting other elements into another crystal's structure, and relaxing or resizing it with learned potentials"}, "values": {"mean_charges_e": {"Ba": 1.62, "In": 2.03, "Rh": 1.68, "O": -1.14}, "charges_of_unlike_sites_e": {"O1": -1.02, "O2": -1.19}, "mean_basin_volumes_Å3": {"Ba": 22.4, "In": 10.6, "Rh": 10.1, "O": 12.6}}, "ground_state": {"method": "r²SCAN", "program": "our DFT code", "energy_above_hull_meV_per_atom": 0, "magnetic_order": "antiferromagnetic"}, "notes_on_the_results": {"notes": ["The remaining notes are on the crystal's structure and ground state.", "Without a U, the gap in r²SCAN of a compound with moments on an open d shell can be several times too narrow.", "The ground state leaves out spin–orbit coupling, which is strong on Rh, and can change or remove the moments, and with them the order and any gap."]}, "run_times": {"this_property": ["Our DFT code, r²SCAN single point with Bader charges (60 atoms, 200 k-points, spin-polarised): 9.2 min on 16 vCPUs (AMD EPYC)."]}}